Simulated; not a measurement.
{"series": "Competing phases: Ruddlesden–Popper A₃Zr₂O₇, stress-free", "what_changes": "A", "about": "These values are gathered from the members' own records, and the series may have further members that aren't given here. A pair of members is compared in the methods that have both. The methods disagree on it if two put it in opposite orders, each by more than any stated margin, and it's otherwise too close to tell if one is within that margin. Signs are counted likewise. A percentage is null where the mean size is within the margin. Agreement between methods doesn't show that they're right.", "quantities": [{"quantity": "its energy over the compounds into which it could split, in meV per formula unit", "methods_and_checks": ["DFT in VASP at 0 K, in small ordered cells, from structures that the learned potential PET-MAD proposed. Each functional has its own relaxations, but for HSE06, which is on the r²SCAN+rVV10 structures. For such cells it has no check against measurements."], "members": [{"member": "Ba", "r²SCAN+rVV10": -173.9, "PBEsol": -202.8, "LDA": -188.8, "HSE06": -207.7}, {"member": "Ca", "r²SCAN+rVV10": 286.8, "PBEsol": 204.1, "LDA": 273.2, "HSE06": 177.1}, {"member": "Sr", "r²SCAN+rVV10": 129.3, "PBEsol": 70.6, "LDA": 122.7, "HSE06": 48.8}], "agreement": {"margin": 1.5, "all methods": {"on_each_member's_sign": {"agree": 3, "disagree": 0}, "on_each_pair's_order": {"agree": 3, "disagree": 0}}, "PBEsol against r²SCAN+rVV10": {"on_each_member's_sign": {"agree": 3, "disagree": 0}, "on_each_pair's_order": {"agree": 3, "disagree": 0}, "mean_difference": -56.8, "mean_absolute_difference_as_percent_of_the_mean_size": 28.9, "mean_absolute_difference_in_changes_between_members_as_percent_of_their_mean_size": 11.7}, "LDA against r²SCAN+rVV10": {"on_each_member's_sign": {"agree": 3, "disagree": 0}, "on_each_pair's_order": {"agree": 3, "disagree": 0}, "mean_difference": -11.7, "mean_absolute_difference_as_percent_of_the_mean_size": 5.9, "mean_absolute_difference_in_changes_between_members_as_percent_of_their_mean_size": 1.8}, "HSE06 against r²SCAN+rVV10": {"on_each_member's_sign": {"agree": 3, "disagree": 0}, "on_each_pair's_order": {"agree": 3, "disagree": 0}, "mean_difference": -74.7, "mean_absolute_difference_as_percent_of_the_mean_size": 38.0, "mean_absolute_difference_in_changes_between_members_as_percent_of_their_mean_size": 16.5}}}]}